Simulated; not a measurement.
{"formula": "RaPdO2", "space_group": "Cmcm", "property": "Bader charges", "method": {"name": "r²SCAN, with Bader's analysis of the density", "program": "our DFT code", "known_error": "In our tests on over 100 crystals, our DFT code's and VASP's mean charges of an element differed by 0.01 e in the median, and by about 0.3 e at most, in perchlorates, where our DFT code's match a calculation with all the electrons."}, "notes": ["A Bader charge is not an oxidation state: in a salt it's usually smaller, and in an alloy it also counts how the atoms share the space.", "Our own script averages the atoms' charges, and gives any maximum of the density on a bond between two like atoms of a non-metal or metalloid to those atoms.", "The values leave out spin–orbit coupling.", "The remaining notes are on the crystal's structure and ground state.", "Nearly all the compounds of Ra from which the hull is built are copies of like elements' compounds, so a missing competing phase is likelier than usual."], "caution": "The crystal's structure or ground state is in some doubt; see the notes after the results.", "values": {"mean_charges_e": {"Ra": 1.61, "Pd": 0.66, "O": -1.14}, "mean_basin_volumes_Å3": {"Ra": 28.5, "Pd": 18.1, "O": 14.0}}, "structure": {"cell": {"a": 5.95, "b": 9.453, "c": 5.306}, "sites": [["Ra", "4c", 0, 0.3458, 0.25], ["Pd", "4a", 0, 0, 0], ["O", "8g", 0.2267, 0.083, 0.25]], "relaxed_in": "r²SCAN", "starting_structure": "a guess, made by putting other elements into another crystal's structure, with its cell estimated from like compounds, by learned potentials and a fit to DFT's volumes"}, "ground_state": {"method": "r²SCAN", "program": "our DFT code", "energy_above_hull_meV_per_atom": 0, "magnetic_order": "none"}, "notes_on_the_results": {"notes": ["The remaining notes are on the crystal's structure and ground state.", "In our tests on compounds of Rh, Ir, Pd, Pt or Au with oxygen or a halogen, so narrow a gap in r²SCAN was typically 45 to 65% narrower than HSE06's, which may itself be too wide."]}, "run_times": {"this_property": ["Our DFT code, r²SCAN single point with Bader charges (8 atoms, 256 k-points): 54 s on 4 vCPUs (Intel Xeon)."]}}